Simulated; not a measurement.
{"series": "Ordered monolayers: R = phenyl; bare tetragonal SrTiO₃(001), SrO-ended; 2.20 molecules per nm²", "what_changes": "the head", "about": "These values are gathered from the members' own records, and the series may have further members that aren't given here. A pair of members is compared in the methods that have both. The methods disagree on it if two put it in opposite orders, each by more than any stated margin, and it's otherwise too close to tell if one is within that margin. Signs are counted likewise. A percentage is null where the mean size is within the margin. Agreement between methods doesn't show that they're right.", "quantities": [{"quantity": "the energy of the equation, per molecule, in eV", "methods_and_checks": ["Plane-wave PAW DFT in VASP 6.6.1, at 0 K with no vibrations. rev-vdW-DF2 relaxed the structures, and r²SCAN+rVV10, optB88-vdW and BEEF-vdW are single points on those. This slab is thin: with four more planes, one layer's change of work function grew by 0.29 eV (12%), and the energy moved by at most 0.05 eV (4%). These calculations missed our marks against measured monolayers, as their changes of work function are off by 69 to 87%, mostly too negative, and their energies are unchecked. A second, harder search of 55 random layers found a packing over 0.1 eV lower for 3 of them, by up to 0.3 eV (16%). It moved their changes of work function, which depend strongly on the packing, by about 0.14 eV (12%) on average, and by up to 1.6 eV."], "members": [{"member": "R–COOH → RCOO* + H*", "rev-vdW-DF2": -2.67, "r²SCAN+rVV10": -2.89, "optB88-vdW": -2.92, "BEEF-vdW": -2.52}, {"member": "R–NH₂ → RNH₂*", "note": "Protons moved as it relaxed. In each cell the molecules have given 1 to the face, where by the equation they give none. The values are of the relaxed structure.", "rev-vdW-DF2": -1.17, "r²SCAN+rVV10": -1.32, "optB88-vdW": -1.37, "BEEF-vdW": -0.97}, {"member": "R–OH → RO* + H*", "rev-vdW-DF2": -2.01, "r²SCAN+rVV10": -2.21, "optB88-vdW": -2.22, "BEEF-vdW": -1.86}, {"member": "R–PO(OH)₂ → RPO₃H* + H*", "note": "Protons moved as it relaxed. In each cell the molecules have given 4 to the face, where by the equation they give 2. The values are of the relaxed structure. One of the face's Sr has moved by 1.3 Å under the layer, and the values include that change of the face.", "rev-vdW-DF2": -3.58, "r²SCAN+rVV10": -3.88, "optB88-vdW": -3.84, "BEEF-vdW": -3.42}, {"member": "R–SH → RS* + H*", "rev-vdW-DF2": -2.11, "r²SCAN+rVV10": -2.36, "optB88-vdW": -2.32, "BEEF-vdW": -1.86}, {"member": "R–SO₃H → RSO₃* + H*", "rev-vdW-DF2": -3.19, "r²SCAN+rVV10": -3.47, "optB88-vdW": -3.46, "BEEF-vdW": -3.08}], "agreement": {"margin": 0.1, "all methods": {"on_each_member's_sign": {"agree": 6, "disagree": 0}, "on_each_pair's_order": {"agree": 14, "disagree": 0, "too_close_to_tell": 1}}, "r²SCAN+rVV10 against rev-vdW-DF2": {"on_each_member's_sign": {"agree": 6, "disagree": 0}, "on_each_pair's_order": {"agree": 14, "disagree": 0, "too_close_to_tell": 1}, "mean_difference": -0.233, "mean_absolute_difference_as_percent_of_the_mean_size": 9.5, "mean_absolute_difference_in_changes_between_members_as_percent_of_their_mean_size": 6.3}, "optB88-vdW against rev-vdW-DF2": {"on_each_member's_sign": {"agree": 6, "disagree": 0}, "on_each_pair's_order": {"agree": 14, "disagree": 0, "too_close_to_tell": 1}, "mean_difference": -0.233, "mean_absolute_difference_as_percent_of_the_mean_size": 9.5, "mean_absolute_difference_in_changes_between_members_as_percent_of_their_mean_size": 3.3}, "BEEF-vdW against rev-vdW-DF2": {"on_each_member's_sign": {"agree": 6, "disagree": 0}, "on_each_pair's_order": {"agree": 14, "disagree": 0, "too_close_to_tell": 1}, "mean_difference": 0.17, "mean_absolute_difference_as_percent_of_the_mean_size": 6.9, "mean_absolute_difference_in_changes_between_members_as_percent_of_their_mean_size": 5.3}}}, {"quantity": "the change of work function, in eV", "methods_and_checks": ["Plane-wave PAW DFT in VASP 6.6.1, at 0 K with no vibrations. rev-vdW-DF2 relaxed the structures, and r²SCAN+rVV10, optB88-vdW and BEEF-vdW are single points on those. This slab is thin: with four more planes, one layer's change of work function grew by 0.29 eV (12%), and the energy moved by at most 0.05 eV (4%). These calculations missed our marks against measured monolayers, as their changes of work function are off by 69 to 87%, mostly too negative, and their energies are unchecked. A second, harder search of 55 random layers found a packing over 0.1 eV lower for 3 of them, by up to 0.3 eV (16%). It moved their changes of work function, which depend strongly on the packing, by about 0.14 eV (12%) on average, and by up to 1.6 eV."], "members": [{"member": "R–COOH → RCOO* + H*", "rev-vdW-DF2": 1.7, "r²SCAN+rVV10": 1.84, "optB88-vdW": 1.72, "BEEF-vdW": 1.77}, {"member": "R–NH₂ → RNH₂*", "note": "Protons moved as it relaxed. In each cell the molecules have given 1 to the face, where by the equation they give none. The values are of the relaxed structure.", "rev-vdW-DF2": 0.94, "r²SCAN+rVV10": 1.04, "optB88-vdW": 0.95, "BEEF-vdW": 0.99}, {"member": "R–OH → RO* + H*", "rev-vdW-DF2": 1.69, "r²SCAN+rVV10": 1.83, "optB88-vdW": 1.7, "BEEF-vdW": 1.76}, {"member": "R–PO(OH)₂ → RPO₃H* + H*", "note": "Protons moved as it relaxed. In each cell the molecules have given 4 to the face, where by the equation they give 2. The values are of the relaxed structure. One of the face's Sr has moved by 1.3 Å under the layer, and the values include that change of the face.", "rev-vdW-DF2": 1.96, "r²SCAN+rVV10": 2.14, "optB88-vdW": 1.98, "BEEF-vdW": 2.09}, {"member": "R–SH → RS* + H*", "rev-vdW-DF2": 2.3, "r²SCAN+rVV10": 2.46, "optB88-vdW": 2.32, "BEEF-vdW": 2.37}, {"member": "R–SO₃H → RSO₃* + H*", "rev-vdW-DF2": 1.51, "r²SCAN+rVV10": 1.65, "optB88-vdW": 1.52, "BEEF-vdW": 1.59}], "agreement": {"margin": 0.3, "all methods": {"on_each_member's_sign": {"agree": 6, "disagree": 0}, "on_each_pair's_order": {"agree": 9, "disagree": 0, "too_close_to_tell": 6}}, "r²SCAN+rVV10 against rev-vdW-DF2": {"on_each_member's_sign": {"agree": 6, "disagree": 0}, "on_each_pair's_order": {"agree": 10, "disagree": 0, "too_close_to_tell": 5}, "mean_difference": 0.143, "mean_absolute_difference_as_percent_of_the_mean_size": 8.5, "mean_absolute_difference_in_changes_between_members_as_percent_of_their_mean_size": 5.6}, "optB88-vdW against rev-vdW-DF2": {"on_each_member's_sign": {"agree": 6, "disagree": 0}, "on_each_pair's_order": {"agree": 10, "disagree": 0, "too_close_to_tell": 5}, "mean_difference": 0.015, "mean_absolute_difference_as_percent_of_the_mean_size": 0.9, "mean_absolute_difference_in_changes_between_members_as_percent_of_their_mean_size": 1.1}, "BEEF-vdW against rev-vdW-DF2": {"on_each_member's_sign": {"agree": 6, "disagree": 0}, "on_each_pair's_order": {"agree": 9, "disagree": 0, "too_close_to_tell": 6}, "mean_difference": 0.0783, "mean_absolute_difference_as_percent_of_the_mean_size": 4.7, "mean_absolute_difference_in_changes_between_members_as_percent_of_their_mean_size": 5.3}}}]}